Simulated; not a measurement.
{"series": "Adsorption of Hhfac on H-ended (100) faces", "what_changes": "the semiconductor", "about": "These values are gathered from the members' own records, and the series may have further members that aren't given here. A pair of members is compared in the methods that have both. The methods disagree on it if two put it in opposite orders, each by more than any stated margin, and it's otherwise too close to tell if one is within that margin. Signs are counted likewise. A percentage is null where the mean size is within the margin. Agreement between methods doesn't show that they're right.", "quantities": [{"quantity": "adsorption energy, in eV", "methods_and_checks": ["Plane-wave PAW DFT, with one adsorbate in a periodic slab's cell. A learned potential proposed the poses, r²SCAN+rVV10 relaxed the best, and the other functionals took its lowest structure, which they relaxed again on metals and left as it was elsewhere, so another form may be lower in them. Each value is for the lowest structure found in which the adsorbate stays whole, counted from the clean slab and the free adsorbate, and is negative for binding. A member that reacted in every start, or in effect in its lowest structure, is missing. Reactions weren't searched for and no barrier was calculated, so a member with no remark on a lower product may be only metastable too. Members can also differ in their cell, as each one's coverage shows, and unlike surfaces in their slab's thickness and in how fully they're ended."], "members": [{"member": "diamond(100)-(2×1), with one H on each dimer atom", "note": "1.0 per nm²; no bond to the surface; its class is unchecked against measurements", "r²SCAN+rVV10": -0.56, "rev-vdW-DF2": -0.43, "RPBE-D3": -0.39, "HSE06-D3": -0.43, "ωB97M-V": -0.62}, {"member": "Si(100)-(2×1), with one H on each dimer atom", "note": "0.8 per nm²; no bond to the surface; the search also met a lower product of a reaction, at -1.67 eV in r²SCAN+rVV10; its class is unchecked against measurements", "r²SCAN+rVV10": -0.38, "rev-vdW-DF2": -0.34, "RPBE-D3": -0.26, "HSE06-D3": -0.37, "ωB97M-V": -0.44}, {"member": "Si₀.₅Ge₀.₅(100)-(2×1), with one H on each dimer atom", "note": "0.8 per nm²; no bond to the surface; the search also met a lower product of a reaction, at -1.69 eV in r²SCAN+rVV10; its class is unchecked against measurements", "r²SCAN+rVV10": -0.4, "rev-vdW-DF2": -0.34, "RPBE-D3": -0.28, "HSE06-D3": -0.39, "ωB97M-V": -0.45}, {"member": "Ge(100)-(2×1), with one H on each dimer atom", "note": "0.8 per nm²; no bond to the surface; its class is unchecked against measurements", "r²SCAN+rVV10": -0.41, "rev-vdW-DF2": -0.3, "RPBE-D3": -0.26, "HSE06-D3": -0.4, "ωB97M-V": -0.5}], "agreement": {"margin": 0.05, "all methods": {"on_each_member's_sign": {"agree": 4, "disagree": 0}, "on_each_pair's_order": {"agree": 1, "disagree": 0, "too_close_to_tell": 5}}, "rev-vdW-DF2 against r²SCAN+rVV10": {"on_each_member's_sign": {"agree": 4, "disagree": 0}, "on_each_pair's_order": {"agree": 3, "disagree": 0, "too_close_to_tell": 3}, "mean_difference": 0.085, "mean_absolute_difference_as_percent_of_the_mean_size": 19.4, "mean_absolute_difference_in_changes_between_members_as_percent_of_their_mean_size": 58.2}, "RPBE-D3 against r²SCAN+rVV10": {"on_each_member's_sign": {"agree": 4, "disagree": 0}, "on_each_pair's_order": {"agree": 3, "disagree": 0, "too_close_to_tell": 3}, "mean_difference": 0.14, "mean_absolute_difference_as_percent_of_the_mean_size": 32.0, "mean_absolute_difference_in_changes_between_members_as_percent_of_their_mean_size": 32.7}, "HSE06-D3 against r²SCAN+rVV10": {"on_each_member's_sign": {"agree": 4, "disagree": 0}, "on_each_pair's_order": {"agree": 1, "disagree": 0, "too_close_to_tell": 5}, "mean_difference": 0.04, "mean_absolute_difference_as_percent_of_the_mean_size": 9.1, "mean_absolute_difference_in_changes_between_members_as_percent_of_their_mean_size": 65.5}, "ωB97M-V against r²SCAN+rVV10": {"on_each_member's_sign": {"agree": 4, "disagree": 0}, "on_each_pair's_order": {"agree": 3, "disagree": 0, "too_close_to_tell": 3}, "mean_difference": -0.065, "mean_absolute_difference_as_percent_of_the_mean_size": 14.9, "mean_absolute_difference_in_changes_between_members_as_percent_of_their_mean_size": 21.8}}}]}